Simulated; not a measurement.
{"formula": "LaGdV2O8", "space_group": "I-4m2", "property": "refractive index and optical absorption", "method": {"name": "r²SCAN by independent particles, moved to HSE06's gap, without excitons, local fields, phonons or spin–orbit coupling", "program": "dft", "known_error": "We have no test on magnets, and in our tests on 54 other crystals with direct gaps over 1.2 eV, it missed the refractive index measured below the gap by 3% on average."}, "notes": ["In a magnet one shift for all transitions is crude, and those within an ion's own shell, which colour many such crystals, are missing. r²SCAN misplaces the f levels of La and Gd, so the transitions from or to them are unreliable.", "The onsets share the error of HSE06's gap. In our tests on 35 oxides of early transition metals to which it gave over 4 eV, HSE06's gap was always wider than the measured one, mostly an edge of absorption, by 1.0 eV on average.", "The remaining notes are on the crystal's structure and ground state.", "In a wide-gap oxide of Ti, V, Nb, Ta, Mo or W, the gap in r²SCAN is typically 0 to 15% below the measured edge of absorption, by our tests.", "r²SCAN can choose the wrong magnetic order, or give one to a crystal that really has none."], "caution": "The crystal's structure or ground state is in some doubt; see the notes after the results.", "structure": {"cell": {"a": 7.342, "c": 6.442}, "sites": [["La", "2a", 0, 0, 0], ["Gd", "2c", 0, 0.5, 0.25], ["V", "2b", 0, 0, 0.5], ["V", "2d", 0, 0.5, 0.75], ["O", "8i", 0.183, 0, 0.6649], ["O", "8i", 0.3237, 0, 0.0771]], "relaxed_in": "r²SCAN", "starting_structure": "a guess, made by putting other elements into another crystal's structure, and relaxing or resizing it with learned potentials"}, "values": {"refractive_index_at_long_wavelengths": 2.03, "electronic_permittivity": 4.1, "refractive_index_at_589_nm": 2.08, "refractive_index_at_589_nm_by_polarisation": {"across c": 2.02, "along c": 2.19}, "birefringence_at_long_wavelengths": 0.161, "birefringence_at_589_nm": 0.175, "abbe_number": 28, "onset_of_direct_absorption_at_1_per_μm_eV": 4.8, "onset_above_band_gap_eV": 0.29, "onset_of_direct_absorption_at_10_per_μm_eV": 5.19, "direct_absorption_at_589_nm_per_μm": 0, "efficiency_of_an_ideal_solar_cell_0.5_μm_thick_by_direct_absorption_percent": 0.0}, "ground_state": {"method": "r²SCAN", "program": "dft", "energy_above_hull_meV_per_atom": 10, "magnetic_order": "ferromagnetic", "kind_of_order_is_decided_in_this_method": false}, "notes_on_the_results": {"notes": ["Every transition is moved up by 1.14 eV, which makes the least direct gap 4.52 eV, as in HSE06. That is also its band gap, to within 0.02 eV.", "The transition across r²SCAN's least direct gap, at Γ, is forbidden or nearly so: its Kane energy 2|p|²/m is under 0.01 eV. The first transition at that point whose mean Kane energy is 1 eV or more lies 0.40 eV higher.", "Some polarisation reaches 1 per μm at 4.74 eV, and at 4.90 eV all of them do, a spread of 0.16 eV. By axis, it is first reached at 4.74 eV across c and 4.90 eV along c.", "Up to 12 eV, the mean ε₂, smoothed by 0.1 eV, has peaks of 6.1 at 5.6 eV, 3.9 at 6.3 eV, 5.9 at 7.8 eV and 6.0 at 8.6 eV.", "The remaining notes are on the crystal's structure and ground state.", "The magnetic order is undecided, since the lowest states are too close to rank with confidence."]}, "run_times": {"this_property": ["HSE06 single point with band energies (12 atoms, 3×3×3 k-mesh, bands at 4 k-points, spin-polarised): 32 s on 16 vCPUs (Intel Xeon).", "r²SCAN single point with independent-particle optics (12 atoms, 256 k-points, 127 bands, k·p interpolation between the k-points, spin-polarised): 3.2 min on 4 vCPUs (Intel Xeon).", "r²SCAN single point with independent-particle optics (12 atoms, 256 k-points, 1 k-point for the optics, 54 empty bands, spin-polarised): 2.6 min on 4 vCPUs (Intel Xeon).", "Together these used 32 vCPU-minutes."]}}